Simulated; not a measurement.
{"series": "Reactions with AlCl3 in the gas: exchange of ligands, by its Al–Cl, at a precursor's hfac", "what_changes": "the precursor, which may be a fragment of one or the product of its earlier exchanges, and may never have been made", "about": "These values are gathered from the members' own records, and the series may have further members that aren't given here. A pair of members is compared in the methods that have both. The methods disagree on it if two put it in opposite orders, each by more than any stated margin, and it's otherwise too close to tell if one is within that margin. Signs are counted likewise. A percentage is null where the mean size is within the margin. Agreement between methods doesn't show that they're right.", "quantities": [{"quantity": "the reaction's enthalpy at 298 K, in kJ/mol", "methods_and_checks": ["Single points in def2-TZVPD in PySCF, on ωB97X-D3(BJ) structures (or in a few cases ωB97X-V's) that the learned potential OrbMol-v2 proposed, with harmonic thermal terms. Each is one reaction of free molecules in the gas, which was listed by rule, and the pair may react faster in another way. Against measurements on small molecules, ωB97M-V missed three of our five marks. Its reaction enthalpies are off by 7 kJ/mol on average (8%) in 27 cases with no transition metal, which passed, and by 20 (24%) in 14 with one, which missed. Its 16 rates of abstraction are off threefold on average, which passed. Its 12 other rates are off twentyfold, and their changes between like cases by 106%, which missed. The worst are its only two of transition metals: Ti(NMe2)4 with NH3 is ten million times too slow, for no known reason, and Fe(CO)4 with H2, which changes spin, 20,000 times too fast. Its 20 activation energies are off by 7 kJ/mol (42%), which missed. In that order CCSD(T), which lacks that Ti case, is off by 6%, 16%, elevenfold, eightfold and 21%. Four more cases have no calculated rate. Nearly all the rates are of silanes and germanes, and none is of Mo, W, Ru, Rh or Ir, nor of an exchange between centres, a silylation, an addition to an oxo or a transfer of O."], "members": [{"member": "Ir(hfac)(CO)2 + AlCl3 → IrCl(CO)2 + Al(hfac)Cl2 (hfac is hexafluoroacetylacetonate, C5HO2F6)", "note": "Its own record has doubts.", "ωB97M-V": -18.1, "PW6B95-D3(BJ)": -24.5, "PBE0-D3(BJ)": -24.8, "r²SCAN-D4": -26.5}, {"member": "Rh(hfac)(CO)2 + AlCl3 → RhCl(CO)2 + Al(hfac)Cl2 (hfac is hexafluoroacetylacetonate, C5HO2F6)", "note": "Its own record has doubts.", "ωB97M-V": -22.6, "PW6B95-D3(BJ)": -27.8, "PBE0-D3(BJ)": -28.0, "r²SCAN-D4": -25.2}], "agreement": {"margin": 4.0, "all methods": {"on_each_member's_sign": {"agree": 2, "disagree": 0}, "on_each_pair's_order": {"agree": 0, "disagree": 0, "too_close_to_tell": 1}}, "PW6B95-D3(BJ) against ωB97M-V": {"on_each_member's_sign": {"agree": 2, "disagree": 0}, "on_each_pair's_order": {"agree": 0, "disagree": 0, "too_close_to_tell": 1}, "mean_difference": -5.8, "mean_absolute_difference_as_percent_of_the_mean_size": 28.5, "mean_absolute_difference_in_changes_between_members_as_percent_of_their_mean_size": 26.7}, "PBE0-D3(BJ) against ωB97M-V": {"on_each_member's_sign": {"agree": 2, "disagree": 0}, "on_each_pair's_order": {"agree": 0, "disagree": 0, "too_close_to_tell": 1}, "mean_difference": -6.05, "mean_absolute_difference_as_percent_of_the_mean_size": 29.7, "mean_absolute_difference_in_changes_between_members_as_percent_of_their_mean_size": 28.9}, "r²SCAN-D4 against ωB97M-V": {"on_each_member's_sign": {"agree": 2, "disagree": 0}, "on_each_pair's_order": {"agree": 0, "disagree": 0, "too_close_to_tell": 1}, "mean_difference": -5.5, "mean_absolute_difference_as_percent_of_the_mean_size": 27.0, "mean_absolute_difference_in_changes_between_members_as_percent_of_their_mean_size": 128.9}}}, {"quantity": "the enthalpy of the fastest path's highest saddle over the free reactants at 298 K, in kJ/mol", "methods_and_checks": ["Single points in def2-TZVPD in PySCF, on ωB97X-D3(BJ) structures (or in a few cases ωB97X-V's) that the learned potential OrbMol-v2 proposed, with harmonic thermal terms. Each is one reaction of free molecules in the gas, which was listed by rule, and the pair may react faster in another way. Against measurements on small molecules, ωB97M-V missed three of our five marks. Its reaction enthalpies are off by 7 kJ/mol on average (8%) in 27 cases with no transition metal, which passed, and by 20 (24%) in 14 with one, which missed. Its 16 rates of abstraction are off threefold on average, which passed. Its 12 other rates are off twentyfold, and their changes between like cases by 106%, which missed. The worst are its only two of transition metals: Ti(NMe2)4 with NH3 is ten million times too slow, for no known reason, and Fe(CO)4 with H2, which changes spin, 20,000 times too fast. Its 20 activation energies are off by 7 kJ/mol (42%), which missed. In that order CCSD(T), which lacks that Ti case, is off by 6%, 16%, elevenfold, eightfold and 21%. Four more cases have no calculated rate. Nearly all the rates are of silanes and germanes, and none is of Mo, W, Ru, Rh or Ir, nor of an exchange between centres, a silylation, an addition to an oxo or a transfer of O."], "members": [{"member": "Ir(hfac)(CO)2 + AlCl3 → IrCl(CO)2 + Al(hfac)Cl2 (hfac is hexafluoroacetylacetonate, C5HO2F6)", "note": "Its own record has doubts.", "ωB97M-V": -57.4, "PW6B95-D3(BJ)": -48.3, "PBE0-D3(BJ)": -46.3, "r²SCAN-D4": -46.5}, {"member": "Rh(hfac)(CO)2 + AlCl3 → RhCl(CO)2 + Al(hfac)Cl2 (hfac is hexafluoroacetylacetonate, C5HO2F6)", "note": "Its own record has doubts.", "ωB97M-V": -82.4, "PW6B95-D3(BJ)": -74.6, "PBE0-D3(BJ)": -71.9, "r²SCAN-D4": -72.7}], "agreement": {"margin": 4.0, "all methods": {"on_each_member's_sign": {"agree": 2, "disagree": 0}, "on_each_pair's_order": {"agree": 1, "disagree": 0}}, "PW6B95-D3(BJ) against ωB97M-V": {"on_each_member's_sign": {"agree": 2, "disagree": 0}, "on_each_pair's_order": {"agree": 1, "disagree": 0}, "mean_difference": 8.45, "mean_absolute_difference_as_percent_of_the_mean_size": 12.1, "mean_absolute_difference_in_changes_between_members_as_percent_of_their_mean_size": 5.2}, "PBE0-D3(BJ) against ωB97M-V": {"on_each_member's_sign": {"agree": 2, "disagree": 0}, "on_each_pair's_order": {"agree": 1, "disagree": 0}, "mean_difference": 10.8, "mean_absolute_difference_as_percent_of_the_mean_size": 15.5, "mean_absolute_difference_in_changes_between_members_as_percent_of_their_mean_size": 2.4}, "r²SCAN-D4 against ωB97M-V": {"on_each_member's_sign": {"agree": 2, "disagree": 0}, "on_each_pair's_order": {"agree": 1, "disagree": 0}, "mean_difference": 10.3, "mean_absolute_difference_as_percent_of_the_mean_size": 14.7, "mean_absolute_difference_in_changes_between_members_as_percent_of_their_mean_size": 4.8}}}]}